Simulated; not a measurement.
{"formula": "Rb3Ag2O4", "space_group": "Cmcm", "property": "orbital make-up of the electronic states", "method": {"name": "r²SCAN, with Löwdin's projections of the states", "program": "our DFT code", "known_error": "In our tests on 61 crystals, our DFT code and VASP agreed within 0.05 eV on a centre and 1 point on a share nine times in ten, but another choice of orbitals often changes a share by 10 to 60% of itself, and typically moves a centre by 0.1 eV, or by 0.3 for an early metal's d and 0.7 for a metal's p."}, "notes": ["Our DFT code projects the states on free atoms' orbitals, made orthogonal by Löwdin's method, and our own script averages over energy, so counts and shares are approximate.", "A shell's centre is the mean energy of the middle 80% of its filled states, over all its element's atoms, and its marks are the means around their 10% and 90% points. Its count includes its share of the bonds, so a formally empty shell has one too.", "What a shell has below the lowest energy that is counted, as in the 2s bands of N, O and F, is left out, so its count can be short.", "Energies are from the valence-band top, and states are counted down to −12 eV, or −17 for Rb 4p. A shell may have gaps between its marks, so its centre is a mean and needn't be a level. Weight in a distant band can pull a mark far out, and the centre too.", "The shares of the highest filled and the lowest empty state are means over any states that are degenerate with them. Those within 0.3 eV can differ, since a flatter band nearby can outweigh that state.", "The rest of the states lies in shells that aren't named, such as most elements' outer s, or in no orbital, as between the atoms. Most metals' empty p shells aren't projected on, so their neighbours' counts and shares take in part of that weight.", "These states are calculated without spin–orbit coupling, which would split Rb 4p.", "The remaining notes are on the crystal's structure and ground state.", "r²SCAN can choose the wrong magnetic order, or give one to a crystal that really has none."], "caution": "The crystal's structure or ground state is in some doubt; see the notes after the results.", "structure": {"cell": {"a": 6.427, "b": 9.646, "c": 11.942}, "sites": [["Rb", "4c", 0, 0.3072, 0.25], ["Rb", "8f", 0, 0.3474, 0.5681], ["Ag", "4a", 0, 0, 0], ["Ag", "4c", 0, 0.9328, 0.25], ["O", "16h", 0.212, 0.0709, 0.6094]], "relaxed_in": "r²SCAN", "starting_structure": "a guess, made by putting other elements into another crystal's structure, and relaxing or resizing it with learned potentials"}, "values": {"filled_shells": {"Rb 4p": {"electrons_per_atom": 5.9, "centre_eV": -10.94, "lower_mark_eV": -11.3, "upper_mark_eV": -10.5}, "Ag 4d": {"electrons_per_atom": 9.3, "centre_eV": -4.56, "lower_mark_eV": -6.1, "upper_mark_eV": -2.1}, "O 2p": {"electrons_per_atom": 5.1, "centre_eV": -2.57, "lower_mark_eV": -5.6, "upper_mark_eV": -1.1}}, "shares_within_0.3_eV_of_the_valence_band_top_percent": {"O 2p": 63, "Ag 4d": 32, "the rest": 5}, "shares_within_0.3_eV_of_the_conduction_band_bottom_percent": {"O 2p": 59, "Ag 4d": 34, "the rest": 8}, "shares_of_the_highest_filled_state_percent": {"O 2p": 64, "Ag 4d": 31, "the rest": 4}, "shares_of_the_lowest_empty_state_percent": {"O 2p": 54, "Ag 4d": 32, "the rest": 14}}, "ground_state": {"method": "r²SCAN", "program": "our DFT code", "energy_above_hull_meV_per_atom": 0, "magnetic_order": "antiferromagnetic"}, "notes_on_the_results": {"notes": ["The highest energy at which Rb 4p holds most of the states is −10.38 eV, and the next band begins 3.90 eV above that.", "The remaining notes are on the crystal's structure and ground state.", "The crystal's relaxation began in space group Amm2 with 18 atoms in the primitive cell, and ended within 0.03 Å of the higher symmetry of space group Cmcm.", "Without a U, the gap in r²SCAN of a compound with moments on an open d shell can be several times too narrow."]}, "run_times": {"this_property": ["Our DFT code, r²SCAN single point with density of states (36 atoms, 45 k-points, 300-point k-mesh for the density of states, spin-polarised): 28 min on 16 vCPUs (Intel Xeon)."]}}